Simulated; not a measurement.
{"material": "P2₁/c Pb₂O₃(100) on P-43m Cu₃VSe₄(110)", "family": "junctions of semiconductors and insulators", "design": {"substrate": "Cu3VSe4", "film": "Pb2O3", "fit": 1}, "method": "One abrupt interface between two stoichiometric slabs in vacuum, at 0 K, with the film strained to the substrate. Indices are on the axes of each space group's standard setting. Each crystal was relaxed beforehand in r²SCAN+rVV10 in VASP. The learned potential PET-MAD ranked its faces and endings, and with D3 chose the arrangement, and but for magnetic metals and some other magnets set the film's thinning and inner displacements and each slab's far face, which DFT holds as they are. r²SCAN+rVV10 in our DFT code (PAW, 480 eV, dipole correction) relaxed up to 6 Å on each side of the interface, and the same atoms of each slab alone, for up to three pairs of endings. The values are those of the pair with the highest work of separation less the cost of its two cuts, which is the potential's less what the bare slabs gain in DFT. Band edges are those of the unstrained bulk crystals in HSE06, plus any spin–orbit shift from r²SCAN in VASP, lined up by the atoms' potentials in each slab's middle, and followed to the interface along any field there.", "check_against_measurements": {"summary": "The valence offsets were compared with published measurements on 103 pairs, whatever face was measured, and the conduction offsets on 40, many of them derived from measured gaps. They were 0.91 and 0.93 eV off (root mean square). Half of the valence offsets were within 0.38 eV, but 19 missed by over 1 eV, and the worst by 3.9 eV. Sorted afterwards, those with a face that is said to be made neutral by a partly filled plane, or with a warning of a field, did no better than predicting no change, and those with a gap of over 6 eV were about 1.2 eV off. The work and the dipole are unchecked. About a fifth of the library was added after this comparison: most of its magnets, ordered alloys and semimetals, every crystal of over 24 atoms, and those with Pr, Nd or a noble gas.", "properties": {"valence offset": {"bar": "missed, with a mean error in a change of 0.92 eV, against a bar of 0.35 and 1.76 for predicting no change", "least_change_taken_as_resolved": "0.95 eV"}, "conduction offset": {"bar": "missed, with a mean error in a change of 0.70 eV, against a bar of 0.35 and 1.42 for predicting no change", "least_change_taken_as_resolved": "0.95 eV"}}}, "warnings": ["Nothing tests how far the two crystals would react in time, or whether this interface could be grown. Other faces, endings or oxygen contents can give very different values."], "caution": "Some of these results are doubtful; see the notes after them.", "substrate": {"formula": "Cu3VSe4", "space_group": "P-43m", "lattice_lengths_A": [5.546, 5.546, 5.546], "face": "(110)", "cells_in_the_ending": 1, "outer_planes_before_relaxing": "CuSe, CuVSe₂ at 2.0 Å (the cut goes through a plane of Cu₂Se₂, and leaves it partly filled, with CuSe)", "on_the_relaxed_bare_face": "each element's outermost atom lies at a depth of 0.0 Å for Se, 0.3 Å for Cu and 1.9 Å for V", "hse06_gap_eV": 1.7, "r2scan_rvv10_gap_without_spin_orbit_coupling_eV": 0.99, "spin_orbit_coupling_included": true, "bare_ionisation_energy_eV": 5.08, "bare_electron_affinity_eV": 3.38}, "film": {"formula": "Pb2O3", "space_group": "P2_1/c", "lattice_lengths_A": [7.562, 5.659, 7.824], "face": "(100)", "cells_in_the_ending": 1, "outer_planes_before_relaxing": "Pb₂O₂, O₂ at 1.4 Å, Pb₂O₂ at 2.2 Å", "on_the_relaxed_bare_face": "each element's outermost atom lies at a depth of 0.0 Å for Pb and 0.1 Å for O", "note": "The lattice lengths are the unstrained crystal's, and the bare levels the strained film's.", "hse06_gap_eV": 1.99, "r2scan_rvv10_gap_without_spin_orbit_coupling_eV": 1.41, "spin_orbit_coupling_included": true, "bare_ionisation_energy_eV": 6.06, "bare_electron_affinity_eV": 4.07}, "fit": "1 cell of Pb₂O₃(100) on 1 of Cu₃VSe₄(110), with [010] along [001], in 43.5 Å² and 128 atoms; the film is strained by +0.3% and −2.0% in the plane and +1.1% along its normal", "values": {"valence_offset_eV": -1.37, "conduction_offset_eV": -1.08, "work_of_separation_J_per_m2": 0.83, "shortest_distance_across_A": 1.9, "interface_dipole_eV": -0.39, "alignment": "staggered (type II), with the lower conduction edge in Pb₂O₃ and the higher valence edge in Cu₃VSe₄"}, "standard_errors": {}, "definitions": {"valence_offset_eV": "The film's valence edge less the substrate's.", "conduction_offset_eV": "The film's conduction edge less the substrate's.", "work_of_separation_J_per_m2": "The energy to part the interface into two relaxed slabs, with the film still strained.", "shortest_distance_across_A": "The shortest distance between an atom of the substrate and one of the film.", "interface_dipole_eV": "How far joining raises the film's levels against the substrate's, from where a common vacuum level puts them."}, "search": ["the learned potential PET-MAD, with D3's dispersion, relaxed 32 placings, and has a work of separation of 0.95 J/m² for this one", "Cu₃VSe₄ ends, before relaxing and in one cell of its face, in CuSe, CuVSe₂ at 2.0 Å (the cut goes through a plane of Cu₂Se₂, and leaves it partly filled, with CuSe)", "Pb₂O₃ ends, before relaxing and in one cell of its face, in Pb₂O₂, O₂ at 1.4 Å, Pb₂O₂ at 2.2 Å"], "other_endings": [], "bonding": "shortest distance across 1.90 Å (O–Cu, the film's atom first); contacts within 1.17 times their covalent radii and 0.7 Å of both atoms' shortest: O–Cu 2.3 per nm² at 1.90 Å", "structure": {"cell_A": [[5.546, 0.0, 0.0], [0.0, 7.844, 0.0], [0.0, 0.0, 64.8]], "symbols": "Cu Se Cu V Se Se Se Cu Cu Se Cu V Se Se Se Cu Cu Se Cu V Se Se Se Cu Cu Se Cu V Se Se Se Cu Cu Se Cu V Se Se Se Cu Cu Se Cu V Se Se Se Cu Pb Pb O O O O Pb Pb O O O O Pb Pb O O O O Pb Pb Pb Pb O O O O Pb Pb O O O O Pb Pb O O O O Pb Pb Pb Pb O O O O Pb Pb O O O O Pb Pb O O O O Pb Pb Pb Pb O O O O Pb Pb O O O O Pb Pb O O O O Pb Pb", "substrate_atoms": 48, "positions_from_the_learned_potential_A": [[3.09, 2.01, 7.11], [4.11, 0.02, 6.65], [5.54, 0.0, 8.56], [2.76, 7.82, 8.58], [1.38, 1.98, 8.63], [1.46, 5.95, 8.51], [4.13, 7.82, 10.49], [2.73, 5.87, 10.52], [2.79, 1.95, 10.55], [4.13, 3.93, 10.59], [0.0, 3.92, 12.5], [2.77, 3.92, 12.5], [1.42, 5.84, 12.5], [1.42, 2.0, 12.5], [4.13, 3.92, 14.42], [2.77, 1.96, 14.46], [2.77, 5.88, 14.46], [4.13, 0.0, 14.51], [0.0, 0.0, 16.43], [2.77, 0.0, 16.43], [1.42, 1.92, 16.43], [1.42, 5.92, 16.43], [4.13, 0.0, 18.35], [2.77, 5.88, 18.39], [2.77, 1.96, 18.39], [4.13, 3.92, 18.43], [0.0, 3.92, 20.35], [2.77, 3.92, 20.35], [1.42, 5.84, 20.35], [1.42, 2.0, 20.35], [4.13, 3.92, 22.27], [2.77, 1.96, 22.31], [2.77, 5.88, 22.31], [4.13, 0.0, 22.35], [0.0, 0.0, 24.27], [2.77, 0.0, 24.27], [1.42, 1.92, 24.27], [1.42, 5.92, 24.27], [4.13, 0.02, 26.18], [2.75, 5.92, 26.28], [2.81, 2.0, 26.18], [4.15, 3.99, 26.19], [0.07, 3.96, 28.09], [2.83, 3.86, 28.13], [1.57, 5.86, 28.39], [1.46, 2.02, 28.13], [4.16, 3.48, 29.9], [3.0, 5.54, 30.26], [3.15, 4.29, 58.15], [3.0, 0.36, 58.15], [1.19, 3.36, 58.04], [4.97, 7.28, 58.04], [3.89, 2.18, 56.92], [2.26, 6.1, 56.92], [0.28, 6.82, 56.25], [0.33, 2.9, 56.25], [1.43, 0.93, 56.1], [4.73, 4.85, 56.09], [2.05, 3.6, 54.98], [4.11, 7.52, 54.97], [3.05, 5.58, 54.88], [3.1, 1.66, 54.88], [5.04, 2.42, 54.27], [1.12, 6.34, 54.27], [2.4, 1.26, 52.94], [3.75, 5.19, 52.93], [0.23, 0.61, 52.8], [0.38, 4.53, 52.8], [3.15, 6.83, 51.24], [3.0, 2.91, 51.24], [0.98, 6.17, 51.11], [5.17, 2.25, 51.11], [3.95, 5.03, 49.85], [2.21, 1.11, 49.84], [0.32, 1.94, 49.13], [0.28, 5.86, 49.14], [1.31, 3.9, 48.97], [4.84, 7.82, 48.97], [2.06, 6.5, 48.03], [4.09, 2.58, 48.03], [3.06, 0.62, 47.87], [3.1, 4.54, 47.87], [4.98, 5.37, 47.16], [1.17, 1.45, 47.16], [2.4, 4.23, 45.9], [3.75, 0.31, 45.9], [0.23, 3.58, 45.77], [0.38, 7.5, 45.77], [3.15, 1.96, 44.2], [3.0, 5.87, 44.2], [0.98, 1.3, 44.07], [5.17, 5.22, 44.07], [3.95, 0.16, 42.81], [2.21, 4.08, 42.81], [0.32, 4.91, 42.1], [0.28, 0.99, 42.1], [1.31, 6.87, 41.93], [4.84, 2.95, 41.93], [2.06, 1.63, 40.99], [4.09, 5.55, 40.99], [3.06, 3.59, 40.83], [3.1, 7.51, 40.83], [4.98, 0.49, 40.12], [1.17, 4.42, 40.12], [2.4, 7.2, 38.86], [3.75, 3.28, 38.86], [0.23, 6.55, 38.73], [0.38, 2.62, 38.73], [3.15, 4.92, 37.16], [3.0, 1.0, 37.16], [0.98, 4.26, 37.03], [5.17, 0.34, 37.03], [3.91, 3.11, 35.67], [2.25, 7.04, 35.69], [0.34, 7.82, 35.07], [0.3, 3.87, 35.08], [1.35, 1.94, 34.95], [4.87, 5.86, 34.81], [2.0, 4.62, 33.87], [4.2, 0.67, 33.83], [3.1, 6.57, 33.72], [3.08, 2.62, 33.71], [5.06, 3.37, 33.05], [1.17, 7.33, 33.03], [2.21, 2.29, 31.89], [3.89, 6.15, 31.79], [0.31, 1.24, 31.73], [0.46, 5.15, 31.89]], "relaxed_positions_A": [[3.09, 2.01, 7.11], [4.11, 0.02, 6.65], [5.54, 0.0, 8.56], [2.76, 7.82, 8.58], [1.38, 1.98, 8.63], [1.46, 5.95, 8.51], [4.13, 7.82, 10.49], [2.73, 5.87, 10.52], [2.79, 1.95, 10.55], [4.13, 3.93, 10.59], [0.0, 3.92, 12.5], [2.77, 3.92, 12.5], [1.42, 5.84, 12.5], [1.42, 2.0, 12.5], [4.13, 3.92, 14.42], [2.77, 1.96, 14.46], [2.77, 5.88, 14.46], [4.13, 0.0, 14.51], [0.0, 0.0, 16.43], [2.77, 0.0, 16.43], [1.42, 1.92, 16.43], [1.42, 5.92, 16.43], [4.13, 0.0, 18.35], [2.77, 5.88, 18.39], [2.77, 1.96, 18.39], [4.13, 3.92, 18.43], [0.0, 3.92, 20.35], [2.77, 3.92, 20.35], [1.42, 5.84, 20.35], [1.42, 2.0, 20.35], [4.13, 3.92, 22.27], [2.77, 1.96, 22.31], [2.77, 5.88, 22.31], [4.13, 0.0, 22.35], [0.0, 0.0, 24.27], [2.77, 0.0, 24.27], [1.42, 1.92, 24.27], [1.42, 5.92, 24.27], [4.14, 0.01, 26.18], [2.76, 5.92, 26.27], [2.82, 1.99, 26.17], [4.16, 3.98, 26.2], [0.08, 3.95, 28.11], [2.83, 3.85, 28.12], [1.58, 5.87, 28.4], [1.46, 2.01, 28.12], [4.16, 3.46, 29.92], [3.05, 5.53, 30.22], [3.14, 4.31, 58.1], [2.99, 0.39, 58.11], [1.17, 3.38, 57.99], [4.95, 7.3, 57.99], [3.88, 2.2, 56.87], [2.25, 6.12, 56.87], [0.26, 6.85, 56.2], [0.31, 2.93, 56.2], [1.41, 0.95, 56.05], [4.71, 4.87, 56.05], [2.03, 3.63, 54.93], [4.09, 7.55, 54.93], [3.03, 5.61, 54.84], [3.09, 1.69, 54.84], [5.02, 2.44, 54.23], [1.1, 6.37, 54.23], [2.38, 1.29, 52.89], [3.74, 5.21, 52.89], [0.21, 0.64, 52.76], [0.36, 4.55, 52.76], [3.14, 6.86, 51.2], [2.98, 2.93, 51.19], [0.97, 6.2, 51.06], [5.15, 2.28, 51.06], [3.93, 5.06, 49.8], [2.19, 1.14, 49.8], [0.31, 1.96, 49.09], [0.27, 5.89, 49.09], [1.3, 3.93, 48.93], [4.82, 7.85, 48.93], [2.05, 6.53, 47.99], [4.07, 2.61, 47.98], [3.04, 0.65, 47.82], [3.08, 4.57, 47.82], [4.96, 5.4, 47.12], [1.16, 1.48, 47.11], [2.38, 4.25, 45.85], [3.74, 0.33, 45.85], [0.21, 3.6, 45.72], [0.36, 7.52, 45.72], [3.14, 1.98, 44.16], [2.98, 5.9, 44.15], [0.97, 1.32, 44.02], [5.15, 5.24, 44.02], [3.93, 0.18, 42.76], [2.19, 4.1, 42.76], [0.31, 4.93, 42.05], [0.27, 1.01, 42.05], [1.3, 6.89, 41.89], [4.82, 2.97, 41.89], [2.05, 1.65, 40.95], [4.07, 5.57, 40.94], [3.04, 3.61, 40.78], [3.08, 7.54, 40.79], [4.96, 0.52, 40.08], [1.16, 4.44, 40.08], [2.38, 7.22, 38.81], [3.74, 3.3, 38.81], [0.21, 6.57, 38.68], [0.36, 2.64, 38.68], [3.14, 4.95, 37.12], [2.98, 1.02, 37.12], [0.97, 4.29, 36.98], [5.15, 0.37, 36.98], [3.88, 3.12, 35.68], [2.26, 7.07, 35.68], [0.33, 7.83, 35.04], [0.27, 3.89, 35.05], [1.33, 1.96, 34.97], [4.84, 5.88, 34.85], [1.99, 4.62, 33.86], [4.19, 0.68, 33.8], [3.09, 6.57, 33.69], [3.06, 2.63, 33.7], [5.02, 3.39, 33.05], [1.14, 7.33, 33.03], [2.12, 2.28, 31.92], [3.9, 6.16, 31.8], [0.25, 1.21, 31.7], [0.44, 5.12, 31.81]], "largest_force_eV_per_A": 0.015}, "notes_on_the_results": {"warnings": ["Cu₃VSe₄'s bare levels, and so the dipole, are those of its partly filled plane, and may be far from a real surface's. So may the line-up, where the crystals hardly bond."]}, "run_times": ["structure search with the learned potential PET-MAD and D3 (128 atoms): 249 s on 16 vCPUs (AMD EPYC).", "r²SCAN+rVV10 potentials and edges of a bulk crystal in our DFT code, 2 runs (8 to 20 atoms): 6 to 25 s each on 16 vCPUs (Intel Xeon).", "HSE06 band edges of a bulk crystal in our DFT code (8 atoms): 11 s on 16 vCPUs (Intel Xeon).", "HSE06 band edges of a bulk crystal in our DFT code (20 atoms): 13 s on 60 vCPUs (AMD EPYC).", "r²SCAN+rVV10 relaxation of a slab in our DFT code, 3 runs (48 to 128 atoms): 42 to 669 s each on 16 vCPUs (AMD EPYC, Intel Xeon).", "r²SCAN+rVV10 single point of a slab in our DFT code, 3 runs (48 to 128 atoms): 59 to 193 s each on 16 vCPUs (AMD EPYC, Intel Xeon)."]}